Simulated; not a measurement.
{"formula": "Ba3NbP3O", "space_group": "Pnma", "property": "Bader charges", "method": {"name": "r²SCAN+rVV10, with Bader's analysis of the density", "program": "our DFT code", "known_error": "In our tests on over 100 crystals, our DFT code's and VASP's mean charges of an element differed by 0.01 e in the median, and by about 0.3 e at most, in perchlorates, where our DFT code's match a calculation with all the electrons."}, "notes": ["A Bader charge is not an oxidation state: in a salt it's usually smaller, and in an alloy it also counts how the atoms share the space.", "Our own script averages the atoms' charges, and gives any maximum of the density on a bond between two like atoms of a non-metal or metalloid to those atoms.", "The remaining notes are on the crystal's structure and ground state.", "The gap in r²SCAN+rVV10 is typically 20 to 30% too narrow, by our tests."], "structure": {"cell": {"a": 6.634, "b": 10.927, "c": 13.254}, "sites": [["Ba", "4c", 0.2242, 0.25, 0.1287], ["Ba", "8d", 0.2464, 0.5449, 0.3675], ["Nb", "4c", 0.1654, 0.25, 0.5458], ["P", "4c", 0.2262, 0.25, 0.3689], ["P", "8d", 0.2369, 0.5578, 0.1161], ["O", "4c", 0.3827, 0.25, 0.9465]], "relaxed_in": "r²SCAN+rVV10", "starting_structure": "a guess, made by putting other elements into another crystal's structure, and relaxing or resizing it with learned potentials"}, "values": {"mean_charges_e": {"Ba": 1.42, "Nb": 1.73, "P": -1.57, "O": -1.28}, "mean_basin_volumes_Å3": {"Ba": 28.9, "Nb": 16.1, "P": 40.3, "O": 16.5}}, "ground_state": {"method": "r²SCAN+rVV10", "program": "our DFT code", "energy_above_hull_meV_per_atom": 0, "magnetic_order": "none"}, "run_times": {"this_property": ["Our DFT code, r²SCAN+rVV10 single point with Bader charges (32 atoms, 54 k-points): 65 s on 16 vCPUs (AMD EPYC)."]}}